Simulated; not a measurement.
{"formula": "Ba4Pt3", "space_group": "I-43d", "property": "orbital make-up of the electronic states", "method": {"name": "r²SCAN, with Löwdin's projections of the states", "program": "our DFT code", "known_error": "In our tests on 61 crystals, our DFT code and VASP agreed within 0.05 eV on a centre and 1 point on a share nine times in ten, but another choice of orbitals often changes a share by 10 to 60% of itself, and typically moves a centre by 0.1 eV, or by 0.3 for an early metal's d and 0.7 for a metal's p."}, "notes": ["Our DFT code projects the states on free atoms' orbitals, made orthogonal by Löwdin's method, and our own script averages over energy, so counts and shares are approximate.", "A shell's centre is the mean energy of the middle 80% of its filled states, over all its element's atoms, and its marks are the means around their 10% and 90% points. Its count includes its share of the bonds, so a formally empty shell has one too.", "Energies are from the Fermi level, and states are counted down to −12 eV, or −17 for Ba 5p. A shell may have gaps between its marks, so its centre is a mean and needn't be a level. Weight in a distant band can pull a mark far out, and the centre too.", "Densities of states are of both spins, and are converged to about 5%, except beside narrow peaks and in dips. Those at the Fermi level are averaged over about 0.1 eV, so beside a steep edge they take in its tail.", "The rest of the states lies in shells that aren't named, such as most elements' outer s, or in no orbital, as between the atoms. Most metals' empty p shells aren't projected on, so their neighbours' counts and shares take in part of that weight.", "The empty d shell of Ba is projected on for the shares, and not for the counts.", "The d shell of Ba is wide enough to take in part of the neighbours' states, so its weight at the Fermi level can be too high.", "These states are calculated without spin–orbit coupling, which would split Ba 5p and Pt 5d."], "values": {"filled_shells": {"Ba 5p": {"electrons_per_atom": 6.0, "centre_eV": -13.92, "lower_mark_eV": -14.3, "upper_mark_eV": -13.6}, "Pt 5d": {"electrons_per_atom": 9.5, "centre_eV": -2.65, "lower_mark_eV": -3.1, "upper_mark_eV": -2.3}}, "states_at_the_fermi_level_per_eV_per_atom": 0.49, "mean_states_per_eV_per_atom_in_ranges_from_the_fermi_level": {"−1.5 to 0 eV": 0.19, "−0.3 to 0 eV": 0.66, "0 to 0.3 eV": 0.6, "0 to 1.5 eV": 0.81}, "shares_at_the_fermi_level_percent": {"Ba 5d": 61, "Pt 5d": 6, "the rest": 33}, "states_at_the_fermi_level_per_eV_per_atom_of_its_element": {"Ba 5d": 0.53, "Pt 5d": 0.071}}, "structure": {"cell": {"a": 9.666}, "sites": [["Ba", "16c", 0.0633, 0.0633, 0.0633], ["Pt", "12a", 0.375, 0, 0.25]], "relaxed_in": "r²SCAN", "starting_structure": "a guess, made by putting other elements into another crystal's structure, and relaxing or resizing it with learned potentials"}, "ground_state": {"method": "r²SCAN", "program": "our DFT code", "energy_above_hull_meV_per_atom": 15, "magnetic_order": "none"}, "notes_on_the_results": {"notes": ["Within 1.5 eV of the Fermi level the density of states, per eV and atom and averaged over about 0.1 eV, is highest (1.60) at +1.45 eV. Unaveraged, it is under 0.002, as in a gap or a very light band, from about −2.13 to −0.48 eV."]}, "run_times": {"this_property": ["Our DFT code, r²SCAN single point with density of states, 2 runs (14 atoms, 5×5×5 k-mesh, 10×10×10 k-mesh for the density of states): 28 to 40 s each on 16 vCPUs (AMD EPYC).", "Of these, the runs added for the analysis of the shells (methods run: r²SCAN) used 7.5 vCPU-minutes.", "Of these, the runs added for the analysis of the Fermi level (methods run: r²SCAN) used 11 vCPU-minutes.", "A calculation may also rest on runs that weren't added for it."]}}